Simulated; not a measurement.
{"formula": "GaTi5S8", "space_group": "C2/m", "property": "band gap", "method": {"name": "HSE06, without phonons or spin–orbit coupling", "program": "dft", "known_error": "In our tests on 44 magnetic insulators of 3d metals, HSE06 missed the measured gap, mostly an edge of absorption, by 0.7 eV on average, and was usually too wide."}, "notes": ["Whether the gap is direct is judged in the zone of the magnetic cell, which is twice as large as the crystal's primitive cell and folds its bands.", "HSE06 can hold up moments and open a false gap in a compound that is really a metal, as many with one d electron or a mixed valence are.", "The remaining notes are on the crystal's structure and ground state.", "Without a U, r²SCAN can turn an insulating sulfide or selenide with moments into a metal, as r²SCAN did GaV₄S₈ in our tests, though most such metals had no gap in HSE06 either.", "r²SCAN can give a metal moments that are too large, or that the real one lacks, and can choose the wrong order."], "caution": "Some of these results are doubtful; see the notes after them.", "structure": {"cell": {"a": 17.687, "b": 3.427, "c": 8.873, "beta": 104.71}, "sites": [["Ga", "2a", 0, 0, 0], ["Ti", "2d", 0, 0.5, 0.5], ["Ti", "4i", 0.1617, 0, 0.4888], ["Ti", "4i", 0.2071, 0, 0.8513], ["S", "4i", 0.0761, 0, 0.6636], ["S", "4i", 0.2588, 0, 0.3326], ["S", "4i", 0.3394, 0, 0.0037], ["S", "4i", 0.4138, 0, 0.6767]], "relaxed_in": "r²SCAN", "starting_structure": "a guess, made by putting other elements into another crystal's structure, and relaxing or resizing it with learned potentials"}, "values": {"band_gap_eV": 0.48, "gap_type": "indirect", "least_direct_gap_eV": 0.63, "sizes_of_the_largest_moments_within_atomic_spheres_μB": {"Ti": 0.67}}, "ground_state": {"method": "r²SCAN", "program": "dft", "energy_above_hull_meV_per_atom": 78, "band_gap_eV": 0.0, "magnetic_order": "antiferromagnetic"}, "notes_on_the_results": {"notes": ["HSE06's state is the lower of two that were found with the d or f orbitals filled differently, by 3 meV per atom.", "HSE06's run for the gap ends with other moments than the ground state's: the moment on one Ti goes from 0.02 to 0.62 μB.", "The remaining notes are on the crystal's structure and ground state.", "Another structure of this formula, one built by analogy with a form of InTi₅S₈, in space group Cm, lies 7 meV per atom below the crystal."]}, "run_times": {"this_property": ["HSE06 single point with band energies, 3 runs (28 atoms, 45 k-points, spin-polarised): from 3.1 min to 4.0 min (both of those: bands at 13 k-points) on 32 vCPUs (Intel Xeon), summing to 10 min.", "PBEsol+U single point, 2 runs (28 atoms, 12 k-points, spin-polarised): 20 to 33 s each on 4 vCPUs (Intel Xeon).", "PBEsol+U search for the lowest filling of the orbitals (28 atoms, 12 k-points, spin-polarised, light settings): 15 min on 4 vCPUs (Intel Xeon).", "Together these used 6.6 vCPU-hours."]}}